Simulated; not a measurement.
{"property": "how strain changes a point defect's energies", "host": "wurtzite GaN", "formula": "GaN", "defect": "B on a site of Ga paired with Mn on a site of Ga", "symbol": "B_Ga–Mn_Ga", "method": "Plane-wave PAW DFT, in a supercell of 300 sites with one k-point at Γ, Gaussian smearing of 0.01 eV and no symmetry, at 0 K and without vibrations, dispersion or spin–orbit coupling. Each charge starts from its own lowest site, structure and spin, which a search of many sites, rebonded shapes and random moves had found in r²SCAN and HSE06, without strain and with an older build. HSE06 relaxed the atoms to 0.005 eV/Å without strain, and to 0.01 at each strain of the series. DD-r²SCAN and r²SCAN each moved the atoms again, without strain. Each method has its own lattice and elastic constants, and its cutoff's middle is 510 eV in HSE06, 570 eV in DD-r²SCAN and 570 eV in r²SCAN. DD-r²SCAN is a dielectric-dependent global hybrid on r²SCAN, whose 18.4% of exact exchange is the inverse of r²SCAN's optical permittivity. G₀W₀ gives only the slope of the host's gap, on r²SCAN's orbitals and lattice and among 6×6×2 k-points, and warned that its gap or screening isn't converged. Each relaxed cell was searched for lower electronic states, with an open shell's net spin held. A strained one starts from the unstrained structure and magnetic order, so another form may come lower under strain. Dipoles come from the stress less the perfect supercell's, averaged over the defect's own symmetry. Charged formation energies have Kumagai and Oba's correction, with r²SCAN's static permittivity and its slope in the strain. Their dipoles take the band edge's own slope, in place of the program's estimated offset.", "known_error": "Against measurements, and as a share of their mean size, HSE06 missed the volumes of 12 dopants in Si, Ge, GaAs and diamond by 20% on average, the pressure shifts of 16 levels in Si, Ge, GaAs and InP by 19%, and the traceless dipoles of 6 defects in Si and diamond by 26%, with every clear sign right. Most of those levels' shifts are largely the band's own. No other host was checked, and so no oxide or nitride.", "definitions": "Strain and stress are positive in tension. The conventional cell's a lies along x and its b in the plane of x and y, and tensors are listed as xx, yy, zz, yz, xz and xy. The elastic dipole is minus the formation energy's slope in the strain, with the atoms' chemical potentials fixed. The relaxation volume is that energy's slope in the pressure, where 1 Å³ is 6.24 meV/GPa. It's the crystal's change of volume at a fixed number of sites. An atom's listed neighbours are only its nearest, and may leave out bonds that are over about a tenth longer. A charged defect's values depend on where its electrons go, and have the Fermi level tied to the valence band's top unless they name the conduction band. Where a strain splits either edge, dipoles and slopes take its mean, while the series takes the highest valence state and the lowest conduction one. Under biaxial strain the crystal is a film on the named plane with a free face, and under uniaxial stress a bar along the named direction with free sides, both by linear elasticity. Slopes are for the printed orientation under each equivalent plane or direction. The series takes at each sign the one that lowers the energy most, as if the defect could turn. Each charge is oriented and turned by itself, so the difference of two charges' printed slopes needn't be a level's. The values hold only for the printed form and its copies under the host's symmetry. Any form on an unlike site or along an unlike bond (basal instead of along c, or the reverse) wasn't strained, though it can lie close in energy and have slopes of the other sign.", "notes": ["By the search it can also take the charge +2, at which it wasn't strained."], "host_crystal": {"space_group": "P6_3mc", "a_b_c_Å": {"HSE06": [3.185, 3.185, 5.178], "DD-r²SCAN": [3.171, 3.171, 5.157], "r²SCAN": [3.184, 3.184, 5.184]}, "volume_per_atom_Å3": {"HSE06": 11.37, "DD-r²SCAN": 11.23, "r²SCAN": 11.38}, "bulk_modulus_GPa": {"HSE06": 199, "DD-r²SCAN": 209, "r²SCAN": 196}, "elastic_constants_in_HSE06_GPa": {"C11": 368, "C12": 134, "C13": 96, "C33": 402, "C44": 101, "C66": 117}, "band_gap_eV": {"HSE06": 3.22, "DD-r²SCAN": 3.81, "r²SCAN": 2.37}, "gap_under_pressure_meV_per_GPa": {"HSE06": 38.6, "DD-r²SCAN": 37.6, "r²SCAN": 35.7, "G₀W₀": 46.2}, "dipole_to_add_per_unit_charge_for_the_conduction_band_in_HSE06_eV": [5.9, 5.9, 11.2, 0.0, 0.0, 0.0]}, "states": [{"charge": 1, "net_spin_μB": 3, "structure_in_HSE06": {"point_group_within_0.04_Å": "1", "in_words": "One Mn has 4 N at 1.87 to 1.94 Å, and lies on a site of Ga, which in the perfect crystal has 4 neighbours at a mean 1.95 Å. One B has 4 N at 1.65 to 1.66 Å, and lies on a site of Ga, which in the perfect crystal has 4 neighbours at a mean 1.95 Å. The host's other largest moves are N by 0.35 Å. The largest moments, in μB, are 3.00 on Mn.", "nearest_atoms_Å": ["Mn 0.76 1.38 -0.03", "B -0.76 -1.38 0.03", "N 0.59 -2.14 -0.53", "N -2.12 -2.12 -0.53", "N -0.71 0.20 -0.49", "N -0.77 -1.35 1.69", "N 0.82 1.43 1.84", "N 2.34 0.55 -0.59", "N 0.86 3.23 -0.59"]}, "Bader_charges_and_volumes_in_HSE06": "Mn +1.65 e and 8.9 Å³; B +2.18 e and 2.1 Å³; the perfect host's Ga +1.69 e and 9.1 Å³; the perfect host's N -1.69 e and 13.7 Å³", "elastic_dipole_eV": {"HSE06": [-17.5, -12.6, -21.7, -0.6, -0.2, 2.5], "DD-r²SCAN": [-17.3, -12.3, -21.9, -0.6, -0.1, 2.7], "r²SCAN": [-16.5, -11.7, -21.1, -0.6, -0.2, 2.5]}, "relaxation_volume_Å3": {"HSE06": -13.9, "DD-r²SCAN": -13.2, "r²SCAN": -13.4}, "relaxation_volume_with_the_Fermi_level_at_the_conduction_band_Å3": {"HSE06": -7.7, "DD-r²SCAN": -7.1, "r²SCAN": -7.7}, "slopes_of_the_formation_energy": {"meV_per_%_of_biaxial_strain": {"(0 0 1)": {"HSE06": 196, "DD-r²SCAN": 189, "r²SCAN": 184}}, "meV_per_%_of_strain_under_uniaxial_stress": {"[1 0 0]": {"HSE06": 99, "DD-r²SCAN": 97, "r²SCAN": 94}, "[1 1 0]": {"HSE06": 21, "DD-r²SCAN": 17, "r²SCAN": 17}, "[0 1 0]": {"HSE06": 79, "DD-r²SCAN": 77, "r²SCAN": 75}}}}, {"charge": 0, "net_spin_μB": 4, "structure_in_HSE06": {"point_group_within_0.04_Å": "1", "in_words": "One Mn has 4 N at 1.98 to 2.00 Å, and lies on a site of Ga, which in the perfect crystal has 4 neighbours at a mean 1.95 Å. One B has 4 N at 1.62 to 1.68 Å, and lies on a site of Ga, which in the perfect crystal has 4 neighbours at a mean 1.95 Å. The host's other largest moves are N by 0.36 Å. The largest moments, in μB, are 3.70 on Mn.", "nearest_atoms_Å": ["Mn 0.77 1.37 -0.02", "B -0.77 -1.37 0.02", "N -0.75 0.16 -0.50", "N -2.12 -2.15 -0.53", "N 0.60 -2.15 -0.54", "N -0.76 -1.36 1.70", "N 0.88 3.26 -0.60", "N 0.78 1.44 1.96", "N 2.43 0.49 -0.67"]}, "Bader_charges_and_volumes_in_HSE06": "Mn +1.56 e and 9.8 Å³; B +2.18 e and 2.1 Å³", "elastic_dipole_eV": {"HSE06": [-16.8, -13.0, -16.3, 1.0, -2.3, 2.8], "DD-r²SCAN": [-16.5, -12.6, -16.4, 1.0, -2.3, 2.8], "r²SCAN": [-16.4, -12.5, -15.7, 0.9, -2.3, 2.8]}, "relaxation_volume_Å3": {"HSE06": -12.4, "DD-r²SCAN": -11.6, "r²SCAN": -12.1}, "slopes_of_the_formation_energy": {"meV_per_%_of_biaxial_strain": {"(0 0 1)": {"HSE06": 219, "DD-r²SCAN": 212, "r²SCAN": 215}}, "meV_per_%_of_strain_under_uniaxial_stress": {"[1 0 0]": {"HSE06": 100, "DD-r²SCAN": 97, "r²SCAN": 99}, "[1 1 0]": {"HSE06": 30, "DD-r²SCAN": 26, "r²SCAN": 27}, "[0 1 0]": {"HSE06": 93, "DD-r²SCAN": 91, "r²SCAN": 92}}}}, {"charge": -1, "net_spin_μB": 5, "structure_in_HSE06": {"point_group_within_0.04_Å": "1", "in_words": "One Mn has 4 N at 2.07 to 2.12 Å, and lies on a site of Ga, which in the perfect crystal has 4 neighbours at a mean 1.95 Å. One B has 4 N at 1.58 to 1.70 Å, and lies on a site of Ga, which in the perfect crystal has 4 neighbours at a mean 1.95 Å. The host's other largest moves are N by 0.38 Å. The largest moments, in μB, are 4.42 on Mn.", "nearest_atoms_Å": ["Mn 0.79 1.35 0.00", "B -0.79 -1.35 0.00", "N -0.85 0.13 -0.56", "N -2.13 -2.18 -0.53", "N 0.60 -2.15 -0.54", "N -0.76 -1.36 1.70", "N 2.53 0.44 -0.66", "N 0.85 1.41 2.08", "N 0.84 3.33 -0.65"]}, "Bader_charges_and_volumes_in_HSE06": "Mn +1.32 e and 11.1 Å³; B +2.18 e and 2.1 Å³", "elastic_dipole_eV": {"HSE06": [-12.5, -11.2, -10.3, 0.3, -0.3, 1.5], "DD-r²SCAN": [-12.3, -11.0, -10.1, 0.3, -0.3, 1.6], "r²SCAN": [-12.9, -11.5, -10.3, 0.3, -0.3, 1.6]}, "relaxation_volume_Å3": {"HSE06": -9.2, "DD-r²SCAN": -8.5, "r²SCAN": -9.4}, "relaxation_volume_with_the_Fermi_level_at_the_conduction_band_Å3": {"HSE06": -15.3, "DD-r²SCAN": -14.6, "r²SCAN": -15.2}, "slopes_of_the_formation_energy": {"meV_per_%_of_biaxial_strain": {"(0 0 1)": {"HSE06": 188, "DD-r²SCAN": 185, "r²SCAN": 196}}, "meV_per_%_of_strain_under_uniaxial_stress": {"[1 0 0]": {"HSE06": 72, "DD-r²SCAN": 71, "r²SCAN": 75}, "[1 1 0]": {"HSE06": 42, "DD-r²SCAN": 40, "r²SCAN": 44}, "[0 1 0]": {"HSE06": 77, "DD-r²SCAN": 76, "r²SCAN": 80}}}}], "levels": [{"transition": "(+1/0)", "above_the_valence_band_eV": {"HSE06": 0.89, "DD-r²SCAN": 1.08, "r²SCAN": 0.81}, "growth_of_its_distance_from_the_valence_band_meV_per_GPa": {"HSE06": 10, "DD-r²SCAN": 10, "r²SCAN": 8}, "growth_of_its_distance_from_the_conduction_band_meV_per_GPa": {"HSE06": 29, "DD-r²SCAN": 28, "r²SCAN": 28}}, {"transition": "(0/-1)", "above_the_valence_band_eV": {"HSE06": 1.69, "DD-r²SCAN": 1.88, "r²SCAN": 1.51}, "growth_of_its_distance_from_the_valence_band_meV_per_GPa": {"HSE06": 20, "DD-r²SCAN": 19, "r²SCAN": 17}, "growth_of_its_distance_from_the_conduction_band_meV_per_GPa": {"HSE06": 18, "DD-r²SCAN": 18, "r²SCAN": 19}}], "agreement_of_the_methods": "Each of the defect's volumes and slopes has 3 methods. Of the 21 that aren't close to zero, they agree on every sign, and their range is a median 6% of the largest size. They agree on the order of the charges' volumes.", "series_in_HSE06": {"hydrostatic_pressure": {"volume_change_%": [-1.5, 0.0, 1.5], "pressure_GPa": [3.09, 0.0, -2.88], "band_gap_eV": [3.341, 3.225, 3.11], "charge_+1": {"change_in_formation_energy_meV": [-265, 0, 253], "the_same_at_the_conduction_band_meV": [-149, 0, 138], "mean_distance_from_Mn_to_its_4_nearest_N_Å": [1.893, 1.903, 1.912], "mean_distance_from_B_to_its_4_nearest_N_Å": [1.645, 1.654, 1.663]}, "charge_0": {"change_in_formation_energy_meV": [-236, 0, 225], "mean_distance_from_Mn_to_its_4_nearest_N_Å": [1.976, 1.986, 1.997], "mean_distance_from_B_to_its_4_nearest_N_Å": [1.645, 1.654, 1.664]}, "charge_-1": {"change_in_formation_energy_meV": [-176, 0, 165], "mean_distance_from_Mn_to_its_4_nearest_N_Å": [2.076, 2.088, 2.1], "mean_distance_from_B_to_its_4_nearest_N_Å": [1.65, 1.659, 1.669]}, "(+1/0)_above_the_valence_band_eV": [0.915, 0.886, 0.858], "(0/-1)_above_the_valence_band_eV": [1.755, 1.695, 1.635]}, "biaxial_strain_on_(0 0 1)": {"strain_%": [-2.0, -1.0, 0.0, 1.0, 2.0], "stress_GPa": [-9.77, -4.71, 0.0, 4.37, 8.4], "volume_change_per_unit_strain": 1.52, "band_gap_eV": [3.321, 3.282, 3.225, 3.094, 2.944], "rise_of_the_valence_top_beyond_its_mean_slope_meV": [15, 4, 0, 62, 137], "charge_+1": {"change_in_formation_energy_meV": [-414, -201, 0, 248, 488], "the_same_at_the_conduction_band_meV": [-318, -144, 0, 117, 208], "mean_distance_from_Mn_to_its_4_nearest_N_Å": [1.881, 1.892, 1.903, 1.914, 1.926], "mean_distance_from_B_to_its_4_nearest_N_Å": [1.636, 1.645, 1.654, 1.663, 1.671]}, "charge_0": {"change_in_formation_energy_meV": [-499, -236, 0, 197, 356], "mean_distance_from_Mn_to_its_4_nearest_N_Å": [1.964, 1.975, 1.986, 2.001, 2.016], "mean_distance_from_B_to_its_4_nearest_N_Å": [1.638, 1.646, 1.654, 1.664, 1.674]}, "charge_-1": {"change_in_formation_energy_meV": [-428, -202, 0, 117, 204], "mean_distance_from_Mn_to_its_4_nearest_N_Å": [2.06, 2.074, 2.088, 2.103, 2.118], "mean_distance_from_B_to_its_4_nearest_N_Å": [1.643, 1.651, 1.659, 1.668, 1.677]}, "(+1/0)_above_the_valence_band_eV": [0.801, 0.851, 0.886, 0.836, 0.753], "(0/-1)_above_the_valence_band_eV": [1.766, 1.729, 1.695, 1.615, 1.543]}, "uniaxial_stress_along_[1 0 0]_unless_another_is_named": {"strain_%": [-1.0, 0.0, 1.0], "stress_GPa": [-3.15, 0.0, 3.02], "volume_change_per_unit_strain": 0.52, "band_gap_eV": [3.206, 3.225, 3.166], "rise_of_the_valence_top_beyond_its_mean_slope_meV": [39, 0, 36], "charge_+1": {"direction": ["[1 0 0]", null, "[1 1 0]"], "change_in_formation_energy_meV": [-64, 0, 56], "the_same_at_the_conduction_band_meV": [-83, 0, -3], "mean_distance_from_Mn_to_its_4_nearest_N_Å": [1.9, 1.903, 1.908], "mean_distance_from_B_to_its_4_nearest_N_Å": [1.651, 1.654, 1.657]}, "charge_0": {"direction": ["[1 0 0]", null, "[1 1 0]"], "change_in_formation_energy_meV": [-106, 0, 29], "mean_distance_from_Mn_to_its_4_nearest_N_Å": [1.983, 1.986, 1.992], "mean_distance_from_B_to_its_4_nearest_N_Å": [1.651, 1.654, 1.657]}, "charge_-1": {"direction": ["[0 1 0]", null, "[1 1 0]"], "change_in_formation_energy_meV": [-119, 0, 5], "mean_distance_from_Mn_to_its_4_nearest_N_Å": [2.084, 2.088, 2.094], "mean_distance_from_B_to_its_4_nearest_N_Å": [1.656, 1.659, 1.661]}, "(+1/0)_above_the_valence_band_eV": [0.844, 0.886, 0.86], "(0/-1)_above_the_valence_band_eV": [1.681, 1.695, 1.67]}}, "run_times": ["HSE06 relaxation and search for lower states of the perfect supercell, in the DFT code (300 atoms): 44 s on one H100.", "HSE06 relaxation and search for lower states, in the DFT code, 3 runs (300 atoms): 57 to 67 s each on one H100.", "HSE06 relaxations and searches for lower states under strain of the perfect supercell, in the DFT code, 5 runs (300 atoms): 83 to 145 s each on one H200.", "HSE06 relaxations and searches for lower states under strain, in the DFT code, 3 runs (300 atoms): 342 to 435 s each on one H100.", "DD-r²SCAN relaxation and search for lower states of the perfect supercell, in the DFT code (300 atoms): 58 s on one H200.", "DD-r²SCAN relaxation and search for lower states, in the DFT code, 3 runs (300 atoms): 64 to 122 s each on one H100.", "r²SCAN relaxation and search for lower states of the perfect supercell, in the DFT code (300 atoms): 103 s on 32 vCPUs (AMD EPYC).", "r²SCAN relaxation and search for lower states, in the DFT code, 3 runs (300 atoms): 189 to 296 s each on 32 vCPUs (AMD EPYC, AMD EPYC 9755)."]}